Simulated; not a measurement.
{"formula": "Gd(SeO3)F", "space_group": "P-1", "property": "orbital make-up of the electronic states", "method": {"name": "r²SCAN, with Löwdin's projections of the states", "program": "our DFT code", "known_error": "In our tests on 61 crystals, our DFT code and VASP agreed within 0.05 eV on a centre and 1 point on a share nine times in ten, but another choice of orbitals often changes a share by 10 to 60% of itself, and typically moves a centre by 0.1 eV, or by 0.3 for an early metal's d and 0.7 for a metal's p."}, "notes": ["Our DFT code projects the states on free atoms' orbitals, made orthogonal by Löwdin's method, and our own script averages over energy, so counts and shares are approximate.", "A shell's centre is the mean energy of the middle 80% of its filled states, over all its element's atoms, and its marks are the means around their 10% and 90% points. Its count includes its share of the bonds, so a formally empty shell has one too.", "What a shell has below the lowest energy that is counted, as in the 2s bands of N, O and F, is left out, so its count can be short.", "r²SCAN puts Gd's filled 4f states about 3 eV too high, and its empty ones too low.", "Energies are from the valence-band top, and states are counted down to −12 eV. A shell may have gaps between its marks, so its centre is a mean and needn't be a level. Weight in a distant band can pull a mark far out, and the centre too.", "The shares of the highest filled and the lowest empty state are means over any states that are degenerate with them. Those within 0.3 eV can differ, since a flatter band nearby can outweigh that state.", "The rest of the states lies in shells that aren't named, such as most elements' outer s, or in no orbital, as between the atoms. Most metals' empty p shells aren't projected on, so their neighbours' counts and shares take in part of that weight.", "The d shell of Gd is wide enough to take in part of the neighbours' states, so its weight in the filled states can be too high.", "These states are calculated without spin–orbit coupling, which would split Gd 4f and Se 4p.", "The remaining notes are on the crystal's structure and ground state.", "The gap in r²SCAN is typically 20 to 30% too narrow, by our tests.", "r²SCAN can choose the wrong magnetic order, or give one to a crystal that really has none."], "caution": "The crystal's structure or ground state is in some doubt; see the notes after the results.", "structure": {"cell": {"a": 4.45, "b": 6.591, "c": 7.055, "alpha": 92.57, "beta": 95.08, "gamma": 96.82}, "sites": [["Gd", "2i", 0.0434, 0.1385, 0.2581], ["Se", "2i", 0.1813, 0.3547, 0.779], ["O", "2i", 0.0133, 0.1842, 0.9281], ["O", "2i", 0.085, 0.4917, 0.269], ["O", "2i", 0.1233, 0.1781, 0.5878], ["F", "2i", 0.4558, 0.8368, 0.76]], "relaxed_in": "r²SCAN", "starting_structure": "a guess, made by putting other elements into another crystal's structure, and relaxing or resizing it with learned potentials"}, "values": {"filled_shells": {"Gd 5d": {"electrons_per_atom": 1.1, "centre_eV": -3.46, "lower_mark_eV": -6.0, "upper_mark_eV": -1.3}, "Gd 4f": {"electrons_per_atom": 7.1, "centre_eV": -2.45, "lower_mark_eV": -3.0, "upper_mark_eV": -1.9}, "Se 4p": {"electrons_per_atom": 2.1, "centre_eV": -4.67, "lower_mark_eV": -5.9, "upper_mark_eV": -1.1}, "O 2p": {"electrons_per_atom": 4.9, "centre_eV": -2.49, "lower_mark_eV": -5.7, "upper_mark_eV": -0.7}, "F 2p": {"electrons_per_atom": 5.6, "centre_eV": -3.41, "lower_mark_eV": -4.4, "upper_mark_eV": -2.5}}, "shares_within_0.3_eV_of_the_valence_band_top_percent": {"O 2p": 71, "Se 4p": 12, "Gd 5d": 2, "Gd 4f": 1, "F 2p": 1, "the rest": 13}, "shares_within_0.3_eV_of_the_conduction_band_bottom_percent": {"Gd 4f": 94, "Se 4p": 3, "O 2p": 1, "Gd 5d": 1, "the rest": 1}, "shares_of_the_highest_filled_state_percent": {"O 2p": 72, "Se 4p": 12, "Gd 4f": 2, "Gd 5d": 1, "the rest": 14}, "shares_of_the_lowest_empty_state_percent": {"Gd 4f": 68, "Se 4p": 16, "O 2p": 5, "Gd 5d": 4, "the rest": 7}, "other_spins_edge_below_the_valence_band_top_eV": 0.06, "other_spins_edge_above_the_conduction_band_bottom_eV": 0.22, "top_and_bottom_have_opposite_spins": true}, "ground_state": {"method": "r²SCAN", "program": "our DFT code", "energy_above_hull_meV_per_atom": 26, "magnetic_order": "ferromagnetic", "kind_of_order_is_decided_in_this_method": false}, "notes_on_the_results": {"notes": ["The remaining notes are on the crystal's structure and ground state.", "Another structure of this formula, one built by analogy with a form of HoSeO₃F, in space group P2_1/c, lies 18 meV per atom below the crystal.", "The magnetic order is undecided, since the lowest states are too close to rank with confidence.", "The gap depends on the order: in r²SCAN and on the same k-points, another state, with opposed spins and no net moment, has a gap that is 0.09 eV wider."]}, "run_times": {"this_property": ["Our DFT code, r²SCAN single point with density of states (12 atoms, 96 k-points, 936-point k-mesh for the density of states, spin-polarised): 60 s on 16 vCPUs (AMD EPYC)."]}}